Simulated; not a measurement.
{"material": "P-4m2 AlGaAs₂(112) [zincblende (110)] on Pm-3m Na₃OCl(110)", "family": "junctions of semiconductors and insulators", "design": {"substrate": "Na3OCl", "film": "AlGaAs2", "fit": 1}, "method": "One abrupt interface between two stoichiometric slabs in vacuum, at 0 K, with the film strained to the substrate. Indices are on the axes of each space group's standard setting. Each crystal was relaxed beforehand in r²SCAN+rVV10 in VASP. The learned potential PET-MAD ranked its faces and endings, and with D3 chose the arrangement, and but for magnetic metals and some other magnets set the film's thinning and inner displacements and each slab's far face, which DFT holds as they are. r²SCAN+rVV10 in our DFT code (PAW, 480 eV, dipole correction) relaxed up to 6 Å on each side of the interface, and the same atoms of each slab alone, for up to three pairs of endings. The values are those of the pair with the highest work of separation less the cost of its two cuts, which is the potential's less what the bare slabs gain in DFT. Band edges are those of the unstrained bulk crystals in HSE06, plus any spin–orbit shift from r²SCAN in VASP, lined up by the atoms' potentials in each slab's middle, and followed to the interface along any field there.", "check_against_measurements": {"summary": "The valence offsets were compared with published measurements on 103 pairs, whatever face was measured, and the conduction offsets on 40, many of them derived from measured gaps. They were 0.91 and 0.93 eV off (root mean square). Half of the valence offsets were within 0.38 eV, but 19 missed by over 1 eV, and the worst by 3.9 eV. Sorted afterwards, those with a face that is said to be made neutral by a partly filled plane, or with a warning of a field, did no better than predicting no change, and those with a gap of over 6 eV were about 1.2 eV off. The work and the dipole are unchecked. About a fifth of the library was added after this comparison: most of its magnets, ordered alloys and semimetals, every crystal of over 24 atoms, and those with Pr, Nd or a noble gas.", "properties": {"valence offset": {"bar": "missed, with a mean error in a change of 0.92 eV, against a bar of 0.35 and 1.76 for predicting no change", "least_change_taken_as_resolved": "0.95 eV"}, "conduction offset": {"bar": "missed, with a mean error in a change of 0.70 eV, against a bar of 0.35 and 1.42 for predicting no change", "least_change_taken_as_resolved": "0.95 eV"}}}, "warnings": ["AlGaAs₂ is a small ordered cell, which stands for a crystal whose mixed atoms are usually disordered. Its gap and band edges may differ from a random one's by a few tenths of an eV.", "Nothing tests how far the two crystals would react in time, or whether this interface could be grown. Other faces, endings or oxygen contents can give very different values."], "caution": "Some of these results are doubtful; see the notes after them.", "substrate": {"formula": "Na3OCl", "space_group": "Pm-3m", "lattice_lengths_A": [4.433, 4.433, 4.433], "face": "(110)", "cells_in_the_ending": 1, "outer_planes_before_relaxing": "Na, NaOCl at 1.6 Å (the cut goes through a plane of Na₂, and leaves it partly filled, with Na)", "on_the_relaxed_bare_face": "each element's outermost atom lies at a depth of 0.0 Å for Na, 1.0 Å for O and 1.0 Å for Cl", "hse06_gap_eV": 3.66, "r2scan_rvv10_gap_without_spin_orbit_coupling_eV": 2.75, "spin_orbit_coupling_included": false, "bare_ionisation_energy_eV": 3.74, "bare_electron_affinity_eV": 0.07}, "film": {"formula": "AlGaAs2", "space_group": "P-4m2", "lattice_lengths_A": [3.996, 3.996, 5.672], "face": "(112)", "cells_in_the_ending": 1, "outer_planes_before_relaxing": "AlGaAs₂, AlGaAs₂ at 2.0 Å", "on_the_relaxed_bare_face": "each element's outermost atom lies at a depth of 0.0 Å for As, 0.7 Å for Al and 0.7 Å for Ga", "note": "The lattice lengths are the unstrained crystal's, and the bare levels the strained film's.", "hse06_gap_eV": 1.75, "r2scan_rvv10_gap_without_spin_orbit_coupling_eV": 1.46, "spin_orbit_coupling_included": true, "bare_ionisation_energy_eV": 5.32, "bare_electron_affinity_eV": 3.57}, "fit": "2 cells of AlGaAs₂(112) on 3 of Na₃OCl(110), with [11-1] along [1-11], in 83.4 Å² and 178 atoms; the film is strained by −3.9% and −4.1% in the plane and +2.6% along its normal", "values": {"valence_offset_eV": -0.45, "conduction_offset_eV": -2.36, "work_of_separation_J_per_m2": 0.27, "shortest_distance_across_A": 3.04, "interface_dipole_eV": 1.14, "alignment": "staggered (type II), with the lower conduction edge in AlGaAs₂ and the higher valence edge in Na₃OCl"}, "standard_errors": {}, "definitions": {"valence_offset_eV": "The film's valence edge less the substrate's.", "conduction_offset_eV": "The film's conduction edge less the substrate's.", "work_of_separation_J_per_m2": "The energy to part the interface into two relaxed slabs, with the film still strained.", "shortest_distance_across_A": "The shortest distance between an atom of the substrate and one of the film.", "interface_dipole_eV": "How far joining raises the film's levels against the substrate's, from where a common vacuum level puts them."}, "search": ["the learned potential PET-MAD, with D3's dispersion, relaxed 32 placings, and has a work of separation of 0.47 J/m² for this one", "Na₃OCl ends, before relaxing and in one cell of its face, in Na, NaOCl at 1.6 Å (the cut goes through a plane of Na₂, and leaves it partly filled, with Na)", "AlGaAs₂ ends, before relaxing and in one cell of its face, in AlGaAs₂, AlGaAs₂ at 2.0 Å", "AlGaAs₂'s indices are on its ordered cell's axes, and its (112) is the (110) face of its parent zincblende"], "other_endings": [], "bonding": "shortest distance across 3.04 Å (As–Na, the film's atom first); contacts within 1.17 times their covalent radii and 0.7 Å of both atoms' shortest: As–Na 4.8 per nm² at 3.04–3.16 Å", "structure": {"cell_A": [[4.433, 6.269, 0.0], [-8.865, 6.269, 0.0], [0.0, 0.0, 56.0]], "symbols": "Na Na O Cl Na Na Na O Cl Na Na Na O Cl Na Na Na O Cl Na Na Na O Cl Na Na Na O Cl Na Na Na O Cl Na Na Na O Cl Na Na Na O Cl Na Na Na O Cl Na Na Na O Cl Na Na Na O Cl Na Na Na O Cl Na Na Na O Cl Na Na Na O Cl Na Na Na O Cl Na Na Na O Cl Na Na Na O Cl Na As Ga Al As As Ga Al As As Ga Al As As Ga Al As As Ga Al As As Ga Al As As Ga Al As As Ga Al As As Ga Al As As Ga Al As As Ga Al As As Ga Al As As Ga Al As As Ga Al As As Ga Al As As Ga Al As As Ga Al As As Ga Al As As Ga Al As As Ga Al As As Ga Al As As Ga Al As", "substrate_atoms": 90, "positions_from_the_learned_potential_A": [[-2.21, 8.22, 7.36], [-4.43, 5.99, 8.21], [-2.21, 6.33, 8.38], [-4.43, 9.42, 8.4], [-2.21, 10.79, 9.73], [-2.22, 7.56, 10.21], [-4.43, 9.43, 11.49], [-2.21, 9.39, 11.48], [-4.44, 6.25, 11.58], [-2.22, 7.84, 13.08], [-6.65, 4.7, 13.08], [-4.43, 6.27, 14.65], [-2.22, 6.27, 14.65], [-4.43, 9.4, 14.65], [-6.65, 4.7, 16.22], [-2.22, 7.84, 16.22], [-4.43, 9.4, 17.78], [-2.22, 9.4, 17.78], [-4.43, 6.27, 17.78], [-2.22, 7.84, 19.35], [-6.65, 4.7, 19.35], [-4.44, 6.27, 20.98], [-2.21, 6.25, 20.92], [-4.46, 9.43, 20.7], [-2.24, 10.76, 22.31], [-2.22, 7.64, 22.7], [-4.44, 8.95, 24.42], [-2.25, 9.39, 24.04], [-4.51, 6.14, 23.83], [-6.69, 4.95, 25.2], [-6.64, 8.22, 7.36], [-4.43, 12.26, 8.21], [-6.65, 6.33, 8.38], [0.0, 3.15, 8.4], [2.22, 4.52, 9.73], [-6.65, 7.56, 10.21], [0.0, 3.16, 11.49], [-6.65, 9.39, 11.48], [-4.44, 12.52, 11.58], [-6.65, 7.84, 13.08], [2.22, 4.7, 13.08], [0.0, 0.0, 14.65], [-6.65, 6.27, 14.65], [0.0, 3.13, 14.65], [2.22, 4.7, 16.22], [-6.65, 7.84, 16.22], [0.0, 3.13, 17.78], [2.22, 3.13, 17.78], [0.0, 0.0, 17.78], [-6.65, 7.84, 19.35], [2.22, 4.7, 19.35], [-8.86, 6.27, 20.98], [-6.65, 6.26, 20.91], [-0.01, 3.16, 20.71], [2.21, 4.46, 22.3], [-6.68, 7.66, 22.72], [0.01, 2.79, 24.54], [2.22, 3.16, 24.09], [-4.4, 12.47, 23.85], [2.23, 5.11, 25.12], [-2.21, 1.95, 7.36], [0.0, 5.99, 8.21], [2.22, 6.33, 8.38], [-4.43, 3.15, 8.4], [-2.21, 4.52, 9.73], [2.21, 7.56, 10.21], [-4.43, 3.16, 11.49], [-2.21, 3.12, 11.48], [-0.0, 6.25, 11.58], [-2.22, 1.57, 13.08], [-2.22, 4.7, 13.08], [0.0, 6.27, 14.65], [2.22, 6.27, 14.65], [-4.43, 3.13, 14.65], [-2.22, 4.7, 16.22], [-2.22, 1.57, 16.22], [-4.43, 3.13, 17.78], [-2.22, 3.13, 17.78], [0.0, 6.27, 17.78], [-2.22, 1.57, 19.35], [-2.22, 4.7, 19.35], [0.01, 6.3, 21.0], [2.22, 6.26, 20.93], [-4.42, 3.16, 20.71], [-2.21, 4.45, 22.28], [2.24, 7.68, 22.75], [-0.01, 9.11, 24.4], [-2.2, 3.21, 24.11], [0.01, 6.27, 23.91], [-2.22, 5.15, 25.09], [-3.15, 6.74, 48.64], [-7.7, 7.62, 47.91], [-5.49, 10.75, 47.93], [-0.91, 9.88, 48.64], [-4.07, 9.76, 46.27], [-4.0, 7.37, 46.41], [-1.79, 10.48, 46.43], [-6.28, 6.6, 46.27], [-0.76, 9.78, 44.29], [-5.15, 10.52, 44.23], [-7.35, 7.36, 44.23], [-2.99, 6.62, 44.28], [-6.27, 6.62, 42.2], [-1.8, 10.5, 42.21], [-4.01, 7.36, 42.2], [-4.07, 9.75, 42.21], [-2.95, 6.61, 40.15], [-7.35, 7.36, 40.15], [-5.12, 10.49, 40.15], [-0.75, 9.74, 40.15], [-4.06, 9.74, 38.09], [-4.03, 7.35, 38.1], [-1.8, 10.48, 38.09], [-6.29, 6.6, 38.1], [-0.74, 9.74, 36.04], [-5.14, 10.48, 36.04], [-7.35, 7.34, 36.04], [-2.97, 6.59, 36.04], [-6.29, 6.6, 33.98], [-1.82, 10.48, 33.99], [-4.03, 7.34, 33.99], [-4.09, 9.72, 33.99], [-2.97, 6.6, 31.91], [-7.38, 7.36, 31.98], [-5.14, 10.49, 31.98], [-0.78, 9.74, 31.9], [-4.04, 9.71, 29.94], [-4.02, 7.32, 29.82], [-1.77, 10.48, 29.79], [-6.3, 6.6, 29.93], [-0.88, 9.85, 27.58], [-5.47, 10.7, 28.33], [-7.7, 7.59, 28.28], [-3.14, 6.74, 27.55], [1.28, 3.61, 48.64], [-3.26, 4.49, 47.91], [-1.06, 7.61, 47.93], [3.52, 6.74, 48.64], [0.36, 6.63, 46.27], [0.43, 4.23, 46.41], [2.64, 7.34, 46.43], [-1.85, 3.47, 46.27], [3.67, 6.64, 44.29], [-0.72, 7.38, 44.23], [-2.92, 4.23, 44.23], [1.45, 3.48, 44.28], [-1.84, 3.48, 42.2], [2.63, 7.36, 42.21], [0.42, 4.23, 42.2], [0.36, 6.61, 42.21], [1.48, 3.48, 40.15], [-2.92, 4.22, 40.15], [-0.69, 7.36, 40.15], [3.68, 6.61, 40.15], [0.37, 6.61, 38.09], [0.4, 4.22, 38.1], [2.63, 7.35, 38.09], [-1.86, 3.47, 38.1], [3.69, 6.6, 36.04], [-0.71, 7.35, 36.04], [-2.91, 4.21, 36.04], [1.46, 3.46, 36.04], [-1.86, 3.46, 33.98], [2.61, 7.34, 33.99], [0.41, 4.2, 33.99], [0.35, 6.59, 33.99], [1.46, 3.48, 31.91], [-2.94, 4.21, 31.98], [-0.7, 7.35, 31.97], [3.65, 6.6, 31.89], [0.37, 6.62, 29.9], [0.42, 4.21, 29.8], [2.65, 7.33, 29.77], [-1.85, 3.45, 29.93], [3.54, 6.67, 27.55], [-1.05, 7.59, 28.26], [-3.24, 4.48, 28.31], [1.32, 3.58, 27.56]], "relaxed_positions_A": [[-2.21, 8.22, 7.36], [-4.43, 5.99, 8.21], [-2.21, 6.33, 8.38], [-4.43, 9.42, 8.4], [-2.21, 10.79, 9.73], [-2.22, 7.56, 10.21], [-4.43, 9.43, 11.49], [-2.21, 9.39, 11.48], [-4.44, 6.25, 11.58], [-2.22, 7.84, 13.08], [-6.65, 4.7, 13.08], [-4.43, 6.27, 14.65], [-2.22, 6.27, 14.65], [-4.43, 9.4, 14.65], [-6.65, 4.7, 16.22], [-2.22, 7.84, 16.22], [-4.43, 9.4, 17.78], [-2.22, 9.4, 17.78], [-4.43, 6.27, 17.78], [-2.22, 7.84, 19.35], [-6.65, 4.7, 19.35], [-4.44, 6.29, 20.97], [-2.22, 6.25, 20.96], [-4.44, 9.38, 20.84], [-2.25, 10.74, 22.31], [-2.23, 7.68, 22.69], [-4.44, 8.98, 24.43], [-2.25, 9.42, 24.11], [-4.5, 6.19, 23.91], [-6.68, 5.04, 25.18], [-6.64, 8.22, 7.36], [-4.43, 12.26, 8.21], [-6.65, 6.33, 8.38], [0.0, 3.15, 8.4], [2.22, 4.52, 9.73], [-6.65, 7.56, 10.21], [0.0, 3.16, 11.49], [-6.65, 9.39, 11.48], [-4.44, 12.52, 11.58], [-6.65, 7.84, 13.08], [2.22, 4.7, 13.08], [0.0, 0.0, 14.65], [-6.65, 6.27, 14.65], [0.0, 3.13, 14.65], [2.22, 4.7, 16.22], [-6.65, 7.84, 16.22], [0.0, 3.13, 17.78], [2.22, 3.13, 17.78], [0.0, 0.0, 17.78], [-6.65, 7.84, 19.35], [2.22, 4.7, 19.35], [-8.87, 6.3, 20.96], [-6.66, 6.26, 20.95], [0.0, 3.11, 20.85], [2.23, 4.43, 22.29], [-6.67, 7.68, 22.72], [0.0, 2.83, 24.48], [2.22, 3.19, 24.17], [-4.39, 12.53, 23.92], [2.23, 5.19, 25.08], [-2.21, 1.95, 7.36], [0.0, 5.99, 8.21], [2.22, 6.33, 8.38], [-4.43, 3.15, 8.4], [-2.21, 4.52, 9.73], [2.21, 7.56, 10.21], [-4.43, 3.16, 11.49], [-2.21, 3.12, 11.48], [-0.0, 6.25, 11.58], [-2.22, 1.57, 13.08], [-2.22, 4.7, 13.08], [0.0, 6.27, 14.65], [2.22, 6.27, 14.65], [-4.43, 3.13, 14.65], [-2.22, 4.7, 16.22], [-2.22, 1.57, 16.22], [-4.43, 3.13, 17.78], [-2.22, 3.13, 17.78], [0.0, 6.27, 17.78], [-2.22, 1.57, 19.35], [-2.22, 4.7, 19.35], [0.0, 6.31, 20.98], [2.22, 6.25, 20.97], [-4.43, 3.11, 20.86], [-2.21, 4.42, 22.26], [2.24, 7.69, 22.73], [-0.0, 9.14, 24.37], [-2.2, 3.22, 24.14], [0.02, 6.33, 24.01], [-2.2, 5.2, 25.04], [-3.15, 6.73, 48.65], [-7.69, 7.61, 47.92], [-5.48, 10.73, 47.94], [-0.91, 9.86, 48.65], [-4.06, 9.75, 46.28], [-4.0, 7.35, 46.42], [-1.78, 10.46, 46.44], [-6.27, 6.59, 46.28], [-0.76, 9.76, 44.3], [-5.14, 10.5, 44.24], [-7.35, 7.35, 44.24], [-2.98, 6.61, 44.29], [-6.27, 6.6, 42.21], [-1.8, 10.49, 42.22], [-4.0, 7.35, 42.21], [-4.06, 9.73, 42.22], [-2.95, 6.6, 40.16], [-7.34, 7.35, 40.16], [-5.11, 10.48, 40.16], [-0.74, 9.73, 40.16], [-4.06, 9.73, 38.1], [-4.02, 7.34, 38.11], [-1.79, 10.47, 38.1], [-6.29, 6.59, 38.11], [-0.74, 9.72, 36.05], [-5.13, 10.47, 36.05], [-7.34, 7.33, 36.05], [-2.97, 6.58, 36.06], [-6.28, 6.58, 33.99], [-1.81, 10.46, 34.0], [-4.02, 7.33, 34.0], [-4.08, 9.71, 34.0], [-2.97, 6.59, 31.91], [-7.38, 7.35, 31.98], [-5.14, 10.47, 31.97], [-0.77, 9.73, 31.91], [-4.04, 9.7, 29.94], [-4.01, 7.3, 29.81], [-1.76, 10.46, 29.77], [-6.3, 6.59, 29.93], [-0.92, 9.84, 27.54], [-5.46, 10.68, 28.29], [-7.68, 7.59, 28.25], [-3.18, 6.73, 27.54], [1.29, 3.59, 48.65], [-3.26, 4.47, 47.92], [-1.05, 7.6, 47.94], [3.53, 6.73, 48.65], [0.37, 6.61, 46.28], [0.44, 4.22, 46.42], [2.65, 7.33, 46.44], [-1.84, 3.46, 46.28], [3.67, 6.63, 44.3], [-0.71, 7.37, 44.24], [-2.91, 4.22, 44.24], [1.45, 3.47, 44.29], [-1.83, 3.47, 42.21], [2.64, 7.35, 42.22], [0.43, 4.21, 42.21], [0.37, 6.6, 42.22], [1.49, 3.46, 40.16], [-2.91, 4.21, 40.16], [-0.68, 7.34, 40.16], [3.69, 6.59, 40.16], [0.37, 6.59, 38.1], [0.41, 4.21, 38.11], [2.64, 7.34, 38.1], [-1.85, 3.45, 38.11], [3.7, 6.59, 36.05], [-0.7, 7.33, 36.05], [-2.91, 4.2, 36.05], [1.47, 3.45, 36.06], [-1.85, 3.45, 33.99], [2.62, 7.33, 34.0], [0.41, 4.19, 34.0], [0.35, 6.58, 34.0], [1.45, 3.48, 31.9], [-2.92, 4.19, 31.96], [-0.69, 7.33, 31.95], [3.65, 6.6, 31.9], [0.36, 6.59, 29.88], [0.45, 4.17, 29.75], [2.65, 7.31, 29.76], [-1.85, 3.44, 29.9], [3.54, 6.67, 27.54], [-1.07, 7.57, 28.22], [-3.26, 4.44, 28.25], [1.33, 3.56, 27.49]], "largest_force_eV_per_A": 0.035}, "notes_on_the_results": {"warnings": ["Na₃OCl's bare levels, and so the dipole, are those of its partly filled plane, and may be far from a real surface's. So may the line-up, where the crystals hardly bond."]}, "run_times": ["structure search with the learned potential PET-MAD and D3 (178 atoms): 616 s on 16 vCPUs (AMD EPYC).", "r²SCAN+rVV10 potentials and edges of a bulk crystal in our DFT code, 2 runs (4 to 5 atoms): 4 to 7 s each on 16 vCPUs (AMD EPYC, Intel Xeon).", "HSE06 band edges of a bulk crystal in our DFT code, 2 runs (4 to 5 atoms): 7 to 9 s each on 16 vCPUs (AMD EPYC).", "r²SCAN+rVV10 relaxation of a slab in our DFT code, 3 runs (88 to 178 atoms): 66 to 742 s each on 16 vCPUs (AMD EPYC, Intel Xeon).", "r²SCAN+rVV10 single point of a slab in our DFT code, 3 runs (88 to 178 atoms): 21 to 510 s each on 16 vCPUs (AMD EPYC, Intel Xeon)."]}